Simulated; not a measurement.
{"material": "C2/m Zn₂V₂O₇(021) on F-43m CuCl(110)", "family": "junctions of semiconductors and insulators", "design": {"substrate": "CuCl", "film": "Zn2V2O7", "fit": 1}, "method": "One abrupt interface between two stoichiometric slabs in vacuum, at 0 K, with the film strained to the substrate. Indices are on the axes of each space group's standard setting. Each crystal was relaxed beforehand in r²SCAN+rVV10 in VASP. The learned potential PET-MAD ranked its faces and endings, and with D3 chose the arrangement, and but for magnetic metals and some other magnets set the film's thinning and inner displacements and each slab's far face, which DFT holds as they are. r²SCAN+rVV10 in our DFT code (PAW, 480 eV, dipole correction) relaxed up to 6 Å on each side of the interface, and the same atoms of each slab alone, for up to three pairs of endings. The values are those of the pair with the highest work of separation less the cost of its two cuts, which is the potential's less what the bare slabs gain in DFT. Band edges are those of the unstrained bulk crystals in HSE06, plus any spin–orbit shift from r²SCAN in VASP, lined up by the atoms' potentials in each slab's middle, and followed to the interface along any field there.", "check_against_measurements": {"summary": "The valence offsets were compared with published measurements on 103 pairs, whatever face was measured, and the conduction offsets on 40, many of them derived from measured gaps. They were 0.91 and 0.93 eV off (root mean square). Half of the valence offsets were within 0.38 eV, but 19 missed by over 1 eV, and the worst by 3.9 eV. Sorted afterwards, those with a face that is said to be made neutral by a partly filled plane, or with a warning of a field, did no better than predicting no change, and those with a gap of over 6 eV were about 1.2 eV off. The work and the dipole are unchecked. About a fifth of the library was added after this comparison: most of its magnets, ordered alloys and semimetals, every crystal of over 24 atoms, and those with Pr, Nd or a noble gas.", "properties": {"valence offset": {"bar": "missed, with a mean error in a change of 0.92 eV, against a bar of 0.35 and 1.76 for predicting no change", "least_change_taken_as_resolved": "0.95 eV"}, "conduction offset": {"bar": "missed, with a mean error in a change of 0.70 eV, against a bar of 0.35 and 1.42 for predicting no change", "least_change_taken_as_resolved": "0.95 eV"}}}, "known_limit": "Our DFT code often warns that a k-mesh, which is shifted off Γ, lacks the crystal's symmetry. For 107 bulk crystals with that warning, the HSE06 gaps were within 0.1 eV of VASP's. Its effect on the slabs is untested.", "warnings": ["Nothing tests how far the two crystals would react in time, or whether this interface could be grown. Other faces, endings or oxygen contents can give very different values."], "caution": "Some of these results are doubtful; see the notes after them.", "substrate": {"formula": "CuCl", "space_group": "F-43m", "lattice_lengths_A": [5.329, 5.329, 5.329], "face": "(110)", "cells_in_the_ending": 1, "outer_planes_before_relaxing": "CuCl, CuCl at 1.9 Å", "on_the_relaxed_bare_face": "each element's outermost atom lies at a depth of 0.0 Å for Cl and 1.1 Å for Cu", "hse06_gap_eV": 2.36, "r2scan_rvv10_gap_without_spin_orbit_coupling_eV": 0.94, "spin_orbit_coupling_included": true, "bare_ionisation_energy_eV": 5.84, "bare_electron_affinity_eV": 3.47}, "film": {"formula": "Zn2V2O7", "space_group": "C2/m", "lattice_lengths_A": [6.448, 8.465, 4.968], "face": "(021)", "cells_in_the_ending": 1, "outer_planes_before_relaxing": "O, O at 1.3 Å, ZnVO at 1.7 Å, O₂ at 2.1 Å", "on_the_relaxed_bare_face": "each element's outermost atom lies at a depth of 0.0 Å for O, 1.5 Å for V and 1.8 Å for Zn", "note": "The lattice lengths are the unstrained crystal's, and the bare levels the strained film's.", "hse06_gap_eV": 3.45, "r2scan_rvv10_gap_without_spin_orbit_coupling_eV": 2.27, "spin_orbit_coupling_included": true, "bare_ionisation_energy_eV": 8.92, "bare_electron_affinity_eV": 5.46}, "fit": "1 cell of Zn₂V₂O₇(021) on 2 of CuCl(110), with [100] along [1-1-2], in 40.2 Å² and 114 atoms; the film is strained by +1.4% and −4.2% in the plane and +1.9% along its normal", "values": {"valence_offset_eV": -2.13, "conduction_offset_eV": -1.05, "work_of_separation_J_per_m2": 0.42, "shortest_distance_across_A": 2.03, "interface_dipole_eV": 0.95, "alignment": "staggered (type II), with the lower conduction edge in Zn₂V₂O₇ and the higher valence edge in CuCl"}, "standard_errors": {"valence_offset_eV": 0.2, "conduction_offset_eV": 0.2, "interface_dipole_eV": 0.2}, "definitions": {"valence_offset_eV": "The film's valence edge less the substrate's.", "conduction_offset_eV": "The film's conduction edge less the substrate's.", "work_of_separation_J_per_m2": "The energy to part the interface into two relaxed slabs, with the film still strained.", "shortest_distance_across_A": "The shortest distance between an atom of the substrate and one of the film.", "interface_dipole_eV": "How far joining raises the film's levels against the substrate's, from where a common vacuum level puts them.", "standard_errors": "Rough allowances for tied endings, a field in a slab, charge in r²SCAN's bands or a semimetal's gap on the k-mesh. They aren't statistical, and leave out the method's own error."}, "search": ["the learned potential PET-MAD, with D3's dispersion, relaxed 32 placings, and has a work of separation of 0.47 J/m² for this one", "CuCl ends, before relaxing and in one cell of its face, in CuCl, CuCl at 1.9 Å", "Zn₂V₂O₇ ends, before relaxing and in one cell of its face, in O, O at 1.3 Å, ZnVO at 1.7 Å, O₂ at 2.1 Å"], "other_endings": [], "bonding": "shortest distance across 2.03 Å (O–Cu, the film's atom first); contacts within 1.17 times their covalent radii and 0.7 Å of both atoms' shortest: O–Cu 7.5 per nm² at 2.03–2.09 Å", "structure": {"cell_A": [[3.768, 5.329, 0.0], [-3.768, 5.329, 0.0], [0.0, 0.0, 56.0]], "symbols": "Cu Cl Cu Cl Cu Cl Cu Cl Cu Cl Cu Cl Cu Cl Cu Cl Cu Cl Cu Cl Cu Cl Cu Cl Cu Cl Cu Cl Cu Cl Cu Cl Cu Cl Cu Cl Cu Cl Cu Cl Cu Cl Cu Cl Cu Cl Cu Cl O O Zn V O O O V Zn O O O O Zn V O O O V Zn O O O O Zn V O O O V Zn O O O O Zn V O O O V Zn O O O O Zn V O O O V Zn O O O O Zn V O O O V Zn O O", "substrate_atoms": 48, "positions_from_the_learned_potential_A": [[1.9, 2.87, 8.29], [0.01, 3.62, 7.23], [0.02, 9.81, 9.26], [-1.88, 6.17, 9.37], [-1.89, 7.87, 10.83], [-0.0, 3.78, 11.4], [0.0, 0.0, 13.09], [-1.88, 6.66, 13.09], [-1.88, 7.99, 14.97], [0.0, 4.0, 14.97], [0.0, 0.0, 16.86], [-1.88, 6.66, 16.86], [-1.88, 7.99, 18.74], [0.0, 4.0, 18.74], [0.0, 0.0, 20.62], [-1.88, 6.66, 20.62], [1.88, 2.66, 22.51], [0.0, 4.0, 22.51], [-3.35, 4.92, 24.58], [-1.89, 6.64, 24.4], [1.29, 2.56, 27.32], [-0.13, 3.72, 25.92], [-0.1, 0.45, 28.13], [-1.65, 6.1, 28.4], [-1.87, 2.87, 8.29], [0.01, 8.95, 7.23], [0.02, 4.48, 9.26], [1.89, 6.17, 9.37], [1.88, 7.87, 10.83], [-0.0, 9.11, 11.4], [0.0, 5.33, 13.09], [1.88, 6.66, 13.09], [1.88, 7.99, 14.97], [0.0, 9.33, 14.97], [0.0, 5.33, 16.86], [1.88, 6.66, 16.86], [1.88, 7.99, 18.74], [0.0, 9.33, 18.74], [0.0, 5.33, 20.62], [1.88, 6.66, 20.62], [1.88, 7.99, 22.51], [0.0, 9.33, 22.51], [0.09, 5.75, 24.87], [2.07, 6.5, 24.21], [1.31, 8.0, 25.72], [-0.32, 9.34, 26.48], [0.41, 5.34, 27.42], [1.82, 7.01, 27.8], [0.48, 1.32, 48.77], [2.18, 5.44, 47.41], [0.73, 6.77, 47.0], [-0.05, 1.44, 47.3], [-0.39, 8.22, 47.5], [0.85, 3.02, 46.71], [-1.49, 2.57, 47.03], [2.31, 3.85, 46.66], [-1.54, 4.3, 46.39], [-2.96, 5.62, 46.26], [-0.14, 5.58, 45.77], [2.72, 3.98, 44.97], [-1.74, 4.15, 44.33], [-3.44, 5.31, 44.25], [-0.15, 5.71, 44.01], [-0.04, 1.91, 43.9], [1.1, 6.95, 43.83], [-1.44, 6.55, 43.38], [-1.41, 2.72, 43.38], [1.96, 3.16, 43.31], [0.47, 4.47, 42.99], [-0.23, 9.69, 42.52], [-1.41, 2.98, 41.7], [1.74, 2.98, 41.21], [0.17, 4.23, 40.93], [-0.32, 9.94, 40.83], [-0.28, 6.12, 40.67], [-2.86, 5.81, 40.49], [2.11, 5.48, 40.32], [-1.62, 6.99, 40.16], [1.67, 7.37, 40.06], [0.12, 8.62, 39.77], [-0.5, 3.29, 39.28], [-1.68, 7.24, 38.46], [1.47, 7.24, 37.97], [-0.1, 8.49, 37.69], [-0.59, 3.54, 37.59], [3.22, 5.05, 37.43], [0.64, 4.74, 37.25], [-1.93, 4.41, 37.08], [1.88, 5.91, 36.92], [-2.36, 6.3, 36.82], [-0.15, 2.22, 36.53], [-0.77, 7.55, 36.05], [1.81, 6.16, 35.22], [-2.67, 6.0, 34.76], [-0.4, 2.01, 34.48], [-0.81, 7.8, 34.36], [-0.82, 3.93, 34.21], [0.4, 8.91, 33.8], [1.53, 3.21, 33.89], [-2.11, 4.82, 33.65], [1.13, 5.12, 33.66], [-0.47, 6.37, 33.4], [2.72, 6.28, 32.82], [-2.12, 5.07, 31.89], [0.81, 5.01, 31.49], [-0.67, 6.35, 31.33], [2.53, 6.56, 31.15], [-1.24, 8.16, 31.01], [-0.11, 2.51, 30.85], [1.1, 7.42, 30.74], [1.13, 3.66, 30.46], [0.48, 9.22, 30.87], [3.12, 5.3, 30.09], [1.02, 3.94, 28.82]], "relaxed_positions_A": [[1.9, 2.87, 8.29], [0.01, 3.62, 7.23], [0.02, 9.81, 9.26], [-1.88, 6.17, 9.37], [-1.89, 7.87, 10.83], [-0.0, 3.78, 11.4], [0.0, 0.0, 13.09], [-1.88, 6.66, 13.09], [-1.88, 7.99, 14.97], [0.0, 4.0, 14.97], [0.0, 0.0, 16.86], [-1.88, 6.66, 16.86], [-1.88, 7.99, 18.74], [0.0, 4.0, 18.74], [0.0, 0.0, 20.62], [-1.88, 6.66, 20.62], [1.88, 2.66, 22.51], [0.0, 4.0, 22.51], [-3.38, 4.93, 24.61], [-1.88, 6.63, 24.41], [1.33, 2.52, 27.35], [-0.1, 3.71, 25.93], [-0.06, 0.46, 28.12], [-1.61, 6.04, 28.54], [-1.87, 2.87, 8.29], [0.01, 8.95, 7.23], [0.02, 4.48, 9.26], [1.89, 6.17, 9.37], [1.88, 7.87, 10.83], [-0.0, 9.11, 11.4], [0.0, 5.33, 13.09], [1.88, 6.66, 13.09], [1.88, 7.99, 14.97], [0.0, 9.33, 14.97], [0.0, 5.33, 16.86], [1.88, 6.66, 16.86], [1.88, 7.99, 18.74], [0.0, 9.33, 18.74], [0.0, 5.33, 20.62], [1.88, 6.66, 20.62], [1.88, 7.99, 22.51], [0.0, 9.33, 22.51], [0.12, 5.75, 24.87], [2.11, 6.49, 24.21], [1.35, 8.03, 25.7], [-0.32, 9.31, 26.52], [0.43, 5.32, 27.43], [1.84, 6.99, 27.78], [0.45, 1.35, 48.75], [2.15, 5.46, 47.39], [0.7, 6.8, 46.98], [-0.08, 1.46, 47.27], [-0.42, 8.24, 47.48], [0.82, 3.04, 46.68], [-1.52, 2.59, 47.0], [2.28, 3.87, 46.64], [-1.57, 4.33, 46.36], [-2.99, 5.64, 46.23], [-0.17, 5.6, 45.74], [2.69, 4.0, 44.95], [-1.77, 4.17, 44.3], [-3.47, 5.34, 44.22], [-0.18, 5.74, 43.99], [-0.07, 1.93, 43.88], [1.07, 6.98, 43.8], [-1.47, 6.57, 43.36], [-1.44, 2.74, 43.36], [1.93, 3.18, 43.28], [0.44, 4.5, 42.97], [-0.26, 9.72, 42.5], [-1.44, 3.0, 41.67], [1.71, 3.01, 41.19], [0.14, 4.26, 40.9], [-0.35, 9.96, 40.8], [-0.31, 6.14, 40.64], [-2.89, 5.83, 40.46], [2.08, 5.5, 40.3], [-1.65, 7.01, 40.13], [1.64, 7.39, 40.04], [0.09, 8.64, 39.75], [-0.53, 3.32, 39.26], [-1.72, 7.26, 38.43], [1.44, 7.27, 37.95], [-0.13, 8.51, 37.66], [-0.62, 3.56, 37.56], [3.19, 5.07, 37.4], [0.61, 4.76, 37.22], [-1.96, 4.43, 37.06], [1.85, 5.94, 36.89], [-2.39, 6.32, 36.8], [-0.18, 2.24, 36.51], [-0.8, 7.58, 36.02], [1.78, 6.19, 35.19], [-2.69, 6.04, 34.74], [-0.41, 2.03, 34.42], [-0.83, 7.81, 34.33], [-0.84, 3.93, 34.2], [0.38, 8.93, 33.8], [1.52, 3.24, 33.85], [-2.12, 4.85, 33.64], [1.11, 5.14, 33.6], [-0.5, 6.37, 33.38], [2.7, 6.27, 32.8], [-2.14, 5.07, 31.87], [0.79, 5.05, 31.45], [-0.7, 6.34, 31.25], [2.51, 6.56, 31.12], [-1.23, 8.19, 31.04], [-0.11, 2.52, 30.87], [1.1, 7.44, 30.7], [1.13, 3.65, 30.46], [0.48, 9.23, 30.84], [3.11, 5.31, 30.07], [1.03, 3.9, 28.81]], "largest_force_eV_per_A": 0.014}, "notes_on_the_results": {"warnings": ["In r²SCAN's narrower gaps the two crystals' bands overlap, so charge that passes between them may make the offsets too small.", "The joined cell has rearranged, moving an atom of Cu in CuCl by 1.2 Å, and another search could end elsewhere."]}, "run_times": ["structure search with the learned potential PET-MAD and D3 (114 atoms): 340 s on 16 vCPUs (AMD EPYC).", "r²SCAN+rVV10 potentials and edges of a bulk crystal in our DFT code, 2 runs (2 to 11 atoms): 4 to 6 s each on 16 vCPUs (AMD EPYC).", "HSE06 band edges of a bulk crystal in our DFT code, 2 runs (2 to 11 atoms): 5 to 8 s each on 16 vCPUs (AMD EPYC).", "r²SCAN+rVV10 relaxation of a slab in our DFT code, 3 runs (48 to 114 atoms): 47 to 631 s each on 16 vCPUs (Intel Xeon).", "r²SCAN+rVV10 single point of a slab in our DFT code, 3 runs (48 to 114 atoms): 56 to 194 s each on 16 vCPUs (Intel Xeon)."]}